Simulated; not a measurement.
{"material": "amorphous Mg₅₃Si₄₇ oxynitride with 11% N", "family": "silicate, aluminate and oxynitride glasses", "design": {"Al": 0, "Mg": 53, "Sr": 0, "La": 0, "Y": 0, "Sc": 0, "Ta": 0, "Ti": 0, "nitrogen": 11}, "nominal_atomic_percent": {"Mg": 22.14, "Si": 19.64, "O": 51.81, "N": 6.4}, "method": "One small cell of this glass, which a learned potential quenched from the melt. r²SCAN in the DFT code relaxed the atoms without spin, in a cell whose volume the potential had set, and HSE06 was run on the result. A gap lies between a cell's highest filled and lowest empty levels at Γ, so tail and defect states count. The formation energy is from the elements' crystals and O₂ and N₂ molecules, with no correction. The quench is many orders of magnitude faster than any real melt's, and the glass has no hydrogen or pores, so a deposited film may be denser or lighter. This composition may crystallise, unmix or lose nitrogen when it is really melted.", "check_against_measurements": "None of these values has been checked against measurements.", "atoms_in_the_cell": {"Mg": 18, "N": 6, "O": 41, "Si": 16}, "shows_crystalline_order": false, "formation_energy_ev_per_atom": -2.66, "r2scan_gap_ev": 3.681, "hse06_gap_ev": 4.596, "relaxation": {"converged": true, "steps": 10, "energy_change_ev": -0.208, "largest_force_left_ev_per_angstrom": 0.016}, "structure_from_the_learned_potential": {"cubic_cell_side_angstrom": 9.963, "positions_angstrom": {"Mg": [[6.926, 0.767, 1.053], [8.218, 1.582, 3.989], [3.725, 4.517, 2.635], [0.799, 5.774, 4.264], [9.918, 3.79, 9.188], [8.838, 3.855, 1.985], [8.572, 8.004, 0.851], [6.153, 8.56, 2.568], [2.652, 9.84, 8.477], [3.185, 5.068, 9.854], [1.855, 2.214, 1.696], [5.74, 6.628, 5.01], [0.2, 0.417, 5.863], [7.412, 8.425, 7.343], [0.596, 8.822, 3.007], [5.097, 1.665, 7.783], [2.901, 8.988, 1.509], [2.526, 4.103, 6.801]], "N": [[5.902, 2.315, 0.434], [0.117, 4.057, 4.917], [3.505, 5.804, 7.895], [3.906, 0.862, 1.828], [5.477, 5.025, 9.598], [4.049, 0.386, 4.679]], "O": [[5.429, 5.136, 3.757], [1.448, 7.63, 7.637], [1.251, 0.193, 1.605], [9.031, 9.732, 4.223], [7.897, 7.853, 2.79], [2.147, 5.757, 5.698], [3.374, 3.344, 0.903], [5.792, 7.431, 8.322], [2.742, 6.027, 1.666], [8.825, 7.62, 8.889], [8.089, 3.925, 0.12], [6.456, 3.121, 8.016], [1.552, 1.643, 4.787], [1.106, 5.221, 9.857], [5.993, 5.479, 6.799], [8.416, 4.41, 6.982], [8.697, 0.091, 0.763], [3.652, 2.49, 6.417], [0.594, 7.616, 1.31], [3.787, 8.669, 9.614], [2.194, 3.533, 3.232], [6.278, 8.804, 0.639], [8.918, 1.944, 5.963], [9.893, 7.436, 4.432], [3.657, 1.441, 9.096], [2.156, 0.244, 6.661], [2.436, 8.542, 3.481], [0.155, 5.293, 2.366], [3.595, 7.893, 5.995], [0.49, 2.13, 0.149], [0.782, 3.409, 7.455], [4.901, 7.909, 3.795], [9.868, 2.312, 2.861], [0.76, 9.601, 9.089], [7.318, 7.784, 5.418], [6.458, 3.293, 5.461], [9.241, 9.131, 6.976], [5.932, 9.85, 8.153], [4.83, 2.729, 3.518], [6.343, 0.567, 3.055], [7.4, 3.271, 3.111]], "Si": [[9.565, 3.394, 6.326], [6.866, 4.087, 6.784], [4.772, 1.107, 3.255], [3.655, 8.655, 4.508], [5.164, 5.908, 8.235], [6.09, 3.687, 3.912], [8.467, 8.153, 4.317], [1.117, 6.063, 1.298], [6.512, 3.7, 9.677], [0.076, 8.38, 8.147], [0.905, 2.963, 3.981], [2.924, 1.251, 5.659], [4.26, 1.986, 0.559], [2.632, 6.808, 6.822], [0.216, 0.571, 0.406], [5.368, 8.752, 9.239]]}}, "structure_relaxed_by_dft": {"cubic_cell_side_angstrom": 9.963, "positions_angstrom": {"Mg": [[6.982, 0.763, 0.995], [8.142, 1.541, 3.962], [3.691, 4.461, 2.637], [0.735, 5.755, 4.373], [9.948, 3.769, 9.348], [8.762, 3.941, 2.155], [8.627, 7.936, 0.862], [6.162, 8.567, 2.494], [2.66, 0.042, 8.461], [3.189, 5.088, 9.855], [2.027, 2.091, 1.597], [5.645, 6.686, 5.083], [0.143, 0.386, 5.819], [7.435, 8.449, 7.339], [0.613, 8.787, 3.056], [5.143, 1.765, 7.567], [2.907, 8.952, 1.483], [2.196, 4.05, 6.546]], "N": [[6.011, 2.392, 0.536], [0.535, 3.909, 5.073], [3.528, 5.919, 7.973], [3.955, 0.859, 1.733], [5.534, 5.081, 9.633], [4.069, 0.384, 4.623]], "O": [[5.285, 5.122, 3.919], [1.447, 7.647, 7.596], [1.279, 0.165, 1.662], [8.985, 9.698, 4.183], [7.869, 7.79, 2.766], [2.163, 5.853, 5.714], [3.452, 3.357, 0.843], [5.827, 7.5, 8.315], [2.766, 5.997, 1.734], [8.868, 7.613, 8.904], [8.147, 4.019, 0.236], [6.591, 3.178, 8.089], [1.49, 1.414, 4.625], [1.123, 5.207, 9.945], [5.978, 5.507, 6.836], [8.347, 4.482, 6.584], [8.738, 0.031, 0.796], [3.465, 2.508, 6.29], [0.612, 7.57, 1.377], [3.781, 8.773, 9.546], [2.197, 3.327, 3.089], [6.254, 8.882, 0.579], [8.846, 1.937, 5.878], [9.836, 7.416, 4.461], [3.809, 1.545, 9.001], [2.149, 0.214, 6.618], [2.445, 8.488, 3.503], [0.197, 5.266, 2.483], [3.708, 7.881, 5.971], [0.566, 2.074, 0.182], [0.554, 3.36, 7.57], [4.928, 7.92, 3.731], [9.711, 2.332, 2.914], [0.811, 9.579, 9.125], [7.267, 7.821, 5.412], [6.148, 3.186, 5.637], [9.253, 9.156, 7.009], [5.943, 9.929, 8.082], [4.822, 2.72, 3.457], [6.371, 0.581, 3.018], [7.387, 3.413, 3.408]], "Si": [[9.522, 3.351, 6.29], [6.816, 4.107, 6.786], [4.789, 1.1, 3.186], [3.698, 8.646, 4.478], [5.181, 5.97, 8.283], [5.972, 3.682, 4.071], [8.414, 8.131, 4.294], [1.146, 6.021, 1.392], [6.582, 3.77, 9.743], [0.104, 8.384, 8.157], [0.931, 2.822, 3.905], [2.863, 1.201, 5.558], [4.377, 2.034, 0.502], [2.682, 6.856, 6.849], [0.254, 0.525, 0.452], [5.359, 8.848, 9.172]]}}, "run_times": ["a learned potential's quench at 7 K/ps in LAMMPS, 4 melts to a run, 4 runs (402 atoms): 3,994 to 4,113 s each on 4 vCPUs (AMD EPYC).", "a learned potential's quench of 6 small cells in LAMMPS (81 atoms): 332 s on 4 vCPUs (AMD EPYC).", "r²SCAN relaxation, 6 runs (77 to 81 atoms): 27 to 73 s each on 16 vCPUs (AMD EPYC, Intel Xeon).", "r²SCAN single point, 6 runs (77 to 81 atoms): 6 to 9 s each on 16 vCPUs (AMD EPYC, Intel Xeon).", "HSE06 single point, 6 runs (77 to 81 atoms): 14 to 50 s each on 16 vCPUs (AMD EPYC, Intel Xeon)."]}